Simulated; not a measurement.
{"formula": "LaGdIn6", "space_group": "P4/mmm", "property": "magnetic ground state among collinear orders", "method": {"name": "r²SCAN", "program": "dft", "known_error": "On compounds whose moments are Gd's in our tests, it told rightly whether a magnet has a net moment or is an antiferromagnet in 74 of 88, and gave a net moment to 14 of the 68 antiferromagnets. Its competing phases and elements may have used any of our builds. Put on one zero, their energies agreed within 0.13 meV per atom in nine of ten, but about one magnetic run in fifty ended in another state."}, "notes": ["The moments are spins alone, and a site's is that within a sphere whose radius is about 0.4 of its atom's shortest bond.", "r²SCAN can choose the wrong magnetic order in a metal."], "caution": "Some of these results are doubtful; see the notes after them.", "values": {"magnetic_order": "antiferromagnetic", "kind_of_order_is_decided_in_this_method": true, "net_moment_μB_per_formula_unit": 0.0, "site_moments_μB": {"Gd": [7.22, -7.22]}, "list_of_orders": [{"order": "the ground state's order (spins opposed in half of the Gd–Gd pairs at 4.71 Å and none at 9.38 Å)", "energy_meV_per_magnetic_atom": -13.6}, {"order": "spins opposed in half of the Gd–Gd pairs at 4.71 Å and all at 9.38 Å", "energy_meV_per_magnetic_atom": -7.2}, {"order": "spins opposed in all of the Gd–Gd pairs at 4.71 Å and none at 9.38 Å", "energy_meV_per_magnetic_atom": -5.6}, {"order": "spins opposed in all of the Gd–Gd pairs at 4.71 Å and all at 9.38 Å", "energy_meV_per_magnetic_atom": -4.3}, {"order": "parallel spins", "energy_meV_per_magnetic_atom": 0}]}, "structure": {"cell": {"a": 4.705, "c": 9.384}, "sites": [["La", "1a", 0, 0, 0], ["Gd", "1b", 0, 0, 0.5], ["In", "1c", 0.5, 0.5, 0], ["In", "1d", 0.5, 0.5, 0.5], ["In", "4i", 0, 0.5, 0.2567]], "relaxed_in": "r²SCAN", "starting_structure": "a guess, made by putting other elements into another crystal's structure, and relaxing or resizing it with learned potentials"}, "ground_state": {"method": "r²SCAN", "program": "dft", "energy_above_hull_meV_per_atom": 6}, "notes_on_the_results": {"notes": ["By their coarse meshes of k-points, the list's energies can be several meV off.", "Spins are opposed in half of the Gd–Gd pairs at 4.71 Å and in all at 6.65 Å. The spins form alternating (100) layers, 4.7 Å apart.", "This is the lowest state found from six collinear starts. The list's distances and energies, per Gd, are from rougher runs with fewer k-points, on the structure relaxed from parallel spins. With the full k-points, and relaxed only where that promised a gain, this state lies 16.2 meV per Gd below parallel spins. Relaxing this order promised next to no gain, so its structure is the one to which the parallel start relaxed. The list leaves out further states, from +5.2 up."]}}